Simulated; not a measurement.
{"formula": "La11Pd4Ge6", "space_group": "C2/m", "property": "plasma frequency and Fermi velocity", "method": {"name": "r²SCAN", "program": "The DFT code and BoltzTraP2 26.3.1", "known_error": "In our tests on 28 metals, its plasma frequencies missed the measured ones by 13% in the median and were mostly too high, most of all in the magnets Fe and FeSn, at 1.7 and 2.6 times the measured."}, "notes": ["BoltzTraP2 interpolated the bands from 760 irreducible k-points. The sums over the Fermi surface are at 300 K, without spin–orbit coupling. The plasma frequency is Drude's, unscreened. All electrons are taken to have one mean free path λ, which isn't calculated. Correlations that make electrons heavier are left out."], "values": {"plasma_frequency_eV": 1.2, "rms_fermi_velocity_1e5_m_per_s": 1.63, "resistivity_times_mean_free_path_1e-16_ohm_m2": 61.9, "lowest_plasma_frequency_eV": 0.79, "highest_plasma_frequency_eV": 1.55, "resistivity_times_mean_free_path_along_best_axis_1e-16_ohm_m2": 42.2, "resistivity_times_mean_free_path_along_worst_axis_1e-16_ohm_m2": 120}, "structure": {"cell": {"a": 18.793, "b": 4.484, "c": 14.428, "beta": 106.5}, "sites": [["La", "2a", 0, 0, 0], ["La", "4i", 0.0939, 0, 0.2799], ["La", "4i", 0.1411, 0, 0.8478], ["La", "4i", 0.2151, 0, 0.5974], ["La", "4i", 0.3381, 0, 0.898], ["La", "4i", 0.4513, 0, 0.3762], ["Pd", "4i", 0.0622, 0, 0.4713], ["Pd", "4i", 0.2481, 0, 0.0565], ["Ge", "4i", 0.2643, 0, 0.2436], ["Ge", "4i", 0.3692, 0, 0.5558], ["Ge", "4i", 0.4849, 0, 0.1489]], "relaxed_in": "r²SCAN", "starting_structure": "a guess, made by putting other elements into another crystal's structure, and relaxing or resizing it with learned potentials"}, "ground_state": {"method": "r²SCAN", "program": "dft", "energy_above_hull_meV_per_atom": 42, "magnetic_order": "none"}, "notes_on_the_results": {"notes": ["The plasma frequency is 1.55 eV along b, 1.14 at 5° from a and 0.79 at 5° from the normal to the ab plane, with a root mean square of 1.20. On their own k-mesh, these sums have 0.58 states per eV and atom at the Fermi level.", "The resistivity times λ is 42.2 × 10⁻¹⁶ Ω m² along b, 60.8 at 6° from a and 120 at 6° from the normal to the ab plane, with a harmonic mean of 61.9."]}, "run_times": {"this_property": ["r²SCAN single point with band energies, 7 runs (21 atoms, 90 k-points): from 75 s (bands at 111 k-points) to 4.1 min (bands at 320 k-points) on 16 vCPUs (Intel Xeon), summing to 21 min.", "BoltzTraP2, band interpolation and Boltzmann transport, 4 runs (21 atoms): from 3 s (12 bands, 314 irreducible k-points) to 6 s (12 bands, 760 irreducible k-points) on 4 vCPUs (AMD EPYC), summing to 17 s.", "Together these used 5.5 vCPU-hours."]}}